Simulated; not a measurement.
{"material": "amorphous Si₅₁Ta₂₈Sc₂₁ oxide", "family": "silicate, aluminate and oxynitride glasses", "design": {"Al": 0, "Mg": 0, "Sr": 0, "La": 0, "Y": 0, "Sc": 21, "Ta": 28, "Ti": 0, "nitrogen": 0}, "nominal_atomic_percent": {"Si": 16.8, "Ta": 9.23, "Sc": 6.92, "O": 67.05}, "method": "One small cell of this glass, which a learned potential quenched from the melt. r²SCAN in the DFT code relaxed the atoms without spin, in a cell whose volume the potential had set, and HSE06 was run on the result. A gap lies between a cell's highest filled and lowest empty levels at Γ, so tail and defect states count. The formation energy is from the elements' crystals and O₂ and N₂ molecules, with no correction. The quench is many orders of magnitude faster than any real melt's, and the glass has no hydrogen or pores, so a deposited film may be denser or lighter. This composition may crystallise or unmix when it is really melted.", "check_against_measurements": "None of these values has been checked against measurements.", "atoms_in_the_cell": {"O": 53, "Sc": 5, "Si": 14, "Ta": 7}, "shows_crystalline_order": false, "formation_energy_ev_per_atom": -3.032, "r2scan_gap_ev": 4.201, "hse06_gap_ev": 5.371, "relaxation": {"converged": true, "steps": 9, "energy_change_ev": -0.27, "largest_force_left_ev_per_angstrom": 0.034}, "structure_from_the_learned_potential": {"cubic_cell_side_angstrom": 10.501, "positions_angstrom": {"O": [[3.418, 6.421, 6.9], [3.51, 7.438, 4.457], [5.899, 3.706, 3.653], [6.971, 6.299, 4.552], [1.55, 7.526, 0.728], [9.2, 0.487, 5.649], [3.589, 5.788, 1.364], [8.44, 5.604, 6.737], [1.158, 5.172, 1.954], [1.627, 3.028, 8.327], [4.255, 4.558, 8.521], [10.453, 3.904, 10.142], [7.281, 3.444, 7.612], [6.647, 0.598, 6.656], [2.217, 5.217, 9.972], [5.445, 3.485, 0.397], [7.969, 9.63, 2.694], [1.271, 6.481, 5.401], [3.721, 1.614, 2.875], [10.482, 3.503, 3.416], [2.282, 8.74, 6.432], [1.45, 2.481, 1.657], [0.638, 2.477, 5.905], [4.703, 4.273, 5.851], [5.634, 6.428, 10.259], [6.716, 1.331, 1.422], [4.754, 1.627, 5.475], [10.332, 8.618, 7.187], [5.56, 8.282, 3.042], [7.579, 8.077, 7.504], [2.67, 3.847, 3.753], [7.949, 6.092, 9.161], [1.82, 8.937, 9.004], [5.984, 5.963, 7.2], [7.497, 9.213, 10.285], [8.397, 3.092, 5.15], [6.531, 0.937, 3.921], [1.114, 0.48, 7.553], [0.22, 5.311, 8.075], [10.033, 8.854, 10.177], [9.052, 7.983, 5.064], [7.97, 7.007, 2.083], [3.106, 9.476, 2.851], [8.875, 1.586, 2.794], [6.575, 1.566, 9.369], [9.597, 2.321, 7.997], [8.66, 10.37, 8.254], [6.954, 9.309, 5.179], [0.853, 0.765, 3.711], [8.059, 3.308, 0.113], [4.561, 9.744, 5.003], [9.301, 0.839, 0.065], [1.539, 10.231, 0.835]], "Sc": [[7.378, 7.335, 0.248], [8.861, 4.306, 8.793], [9.792, 2.452, 1.007], [6.905, 4.496, 5.375], [10.189, 6.612, 6.423]], "Si": [[2.611, 7.265, 5.768], [1.272, 9.359, 7.529], [1.13, 8.91, 10.473], [1.09, 4.379, 9.08], [2.045, 6.031, 0.952], [5.801, 0.277, 5.228], [4.51, 5.273, 7.088], [7.511, 0.656, 2.676], [6.698, 2.43, 0.261], [4.207, 8.735, 3.798], [8.845, 9.961, 9.88], [7.418, 6.499, 7.657], [0.646, 2.035, 7.452], [1.412, 3.76, 2.743]], "Ta": [[4.523, 5.027, 10.349], [4.364, 2.943, 4.208], [9.796, 2.06, 4.57], [7.382, 7.873, 3.64], [2.164, 0.598, 2.46], [7.646, 1.636, 7.843], [8.539, 9.333, 6.331]]}}, "structure_relaxed_by_dft": {"cubic_cell_side_angstrom": 10.501, "positions_angstrom": {"O": [[3.366, 6.425, 6.903], [3.524, 7.469, 4.471], [5.892, 3.697, 3.64], [6.993, 6.285, 4.498], [1.573, 7.512, 0.696], [9.271, 0.448, 5.572], [3.592, 5.748, 1.343], [8.412, 5.582, 6.755], [1.131, 5.19, 1.963], [1.59, 3.009, 8.353], [4.24, 4.547, 8.479], [10.404, 3.916, 10.142], [7.248, 3.438, 7.749], [6.73, 0.584, 6.637], [2.209, 5.163, 9.976], [5.38, 3.367, 0.366], [7.985, 9.625, 2.676], [1.239, 6.553, 5.412], [3.746, 1.669, 2.902], [10.493, 3.531, 3.482], [2.318, 8.793, 6.437], [1.455, 2.515, 1.682], [0.629, 2.476, 5.93], [4.714, 4.324, 5.819], [5.609, 6.292, 10.244], [6.708, 1.28, 1.428], [4.813, 1.67, 5.507], [10.353, 8.605, 7.161], [5.592, 8.262, 3.055], [7.607, 8.069, 7.495], [2.678, 3.904, 3.756], [7.928, 6.124, 9.175], [1.836, 8.919, 8.991], [5.947, 6.027, 7.206], [7.509, 9.178, 10.294], [8.365, 3.059, 5.212], [6.571, 0.972, 3.924], [1.075, 0.474, 7.592], [0.204, 5.308, 8.081], [10.049, 8.841, 10.161], [9.013, 7.987, 5.065], [7.99, 7.026, 2.042], [3.167, 9.502, 2.837], [8.894, 1.608, 2.784], [6.6, 1.456, 9.386], [9.568, 2.335, 8.01], [8.682, 10.361, 8.258], [6.96, 9.322, 5.138], [0.945, 0.795, 3.699], [8.019, 3.283, 0.134], [4.585, 9.794, 4.992], [9.308, 0.808, 0.082], [1.543, 10.216, 0.828]], "Sc": [[7.317, 7.333, 0.264], [8.833, 4.332, 8.792], [9.776, 2.428, 0.995], [6.877, 4.533, 5.307], [10.162, 6.663, 6.433]], "Si": [[2.598, 7.317, 5.774], [1.272, 9.361, 7.529], [1.143, 8.911, 10.459], [1.051, 4.363, 9.086], [2.048, 6.012, 0.956], [5.83, 0.313, 5.211], [4.495, 5.307, 7.072], [7.544, 0.653, 2.68], [6.683, 2.364, 0.258], [4.238, 8.757, 3.802], [8.856, 9.929, 9.874], [7.408, 6.506, 7.66], [0.614, 2.02, 7.469], [1.415, 3.787, 2.769]], "Ta": [[4.478, 4.926, 10.326], [4.354, 2.959, 4.225], [9.781, 2.089, 4.589], [7.424, 7.884, 3.609], [2.209, 0.621, 2.437], [7.66, 1.642, 7.864], [8.484, 9.367, 6.311]]}}, "run_times": ["a learned potential's quench at 7 K/ps in LAMMPS, 4 melts to a run, 4 runs (397 to 398 atoms): 2,697 to 3,364 s each on 4 vCPUs (AMD EPYC, Intel Xeon).", "a learned potential's quench of 6 small cells in LAMMPS (79 atoms): 188 s on 4 vCPUs (AMD EPYC).", "r²SCAN relaxation, 6 runs (79 to 82 atoms): 34 to 76 s each on 16 vCPUs (AMD EPYC, Intel Xeon).", "r²SCAN single point, 6 runs (79 to 82 atoms): 5 to 16 s each on 16 vCPUs (AMD EPYC, Intel Xeon).", "HSE06 single point, 6 runs (79 to 82 atoms): 19 to 26 s each on 16 vCPUs (AMD EPYC, Intel Xeon)."]}